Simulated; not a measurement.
{"material": "I4/mmm SrO₂(001) on R-3m MgCN₂(01-12)", "family": "junctions of semiconductors and insulators", "design": {"substrate": "MgCN2", "film": "SrO2", "fit": 1}, "method": "One abrupt interface between two stoichiometric slabs in vacuum, at 0 K, with the film strained to the substrate. Indices are on the axes of each space group's standard setting. Each crystal was relaxed beforehand in r²SCAN+rVV10 in VASP. The learned potential PET-MAD ranked its faces and endings, and with D3 chose the arrangement, and but for magnetic metals and some other magnets set the film's thinning and inner displacements and each slab's far face, which DFT holds as they are. r²SCAN+rVV10 in our DFT code (PAW, 480 eV, dipole correction) relaxed up to 6 Å on each side of the interface, and the same atoms of each slab alone, for up to three pairs of endings. The values are those of the pair with the highest work of separation less the cost of its two cuts, which is the potential's less what the bare slabs gain in DFT. Band edges are those of the unstrained bulk crystals in HSE06, plus any spin–orbit shift from r²SCAN in VASP, lined up by the atoms' potentials in each slab's middle, and followed to the interface along any field there.", "check_against_measurements": {"summary": "The valence offsets were compared with published measurements on 103 pairs, whatever face was measured, and the conduction offsets on 40, many of them derived from measured gaps. They were 0.91 and 0.93 eV off (root mean square). Half of the valence offsets were within 0.38 eV, but 19 missed by over 1 eV, and the worst by 3.9 eV. Sorted afterwards, those with a face that is said to be made neutral by a partly filled plane, or with a warning of a field, did no better than predicting no change, and those with a gap of over 6 eV were about 1.2 eV off. The work and the dipole are unchecked. About a fifth of the library was added after this comparison: most of its magnets, ordered alloys and semimetals, every crystal of over 24 atoms, and those with Pr, Nd or a noble gas.", "properties": {"valence offset": {"bar": "missed, with a mean error in a change of 0.92 eV, against a bar of 0.35 and 1.76 for predicting no change", "least_change_taken_as_resolved": "0.95 eV"}, "conduction offset": {"bar": "missed, with a mean error in a change of 0.70 eV, against a bar of 0.35 and 1.42 for predicting no change", "least_change_taken_as_resolved": "0.95 eV"}}}, "known_limit": "Our DFT code often warns that a k-mesh, which is shifted off Γ, lacks the crystal's symmetry. For 107 bulk crystals with that warning, the HSE06 gaps were within 0.1 eV of VASP's. Its effect on the slabs is untested.", "warnings": ["Nothing tests how far the two crystals would react in time, or whether this interface could be grown. Other faces, endings or oxygen contents can give very different values."], "substrate": {"formula": "MgCN2", "space_group": "R-3m", "lattice_lengths_A": [3.243, 3.243, 14.116], "face": "(01-12)", "cells_in_the_ending": 1, "outer_planes_before_relaxing": "N, MgC at 0.5 Å, N at 0.9 Å, N at 2.6 Å", "on_the_relaxed_bare_face": "each element's outermost atom lies at a depth of 0.0 Å for N, 0.3 Å for C and 0.5 Å for Mg", "hse06_gap_eV": 5.03, "r2scan_rvv10_gap_without_spin_orbit_coupling_eV": 4.21, "spin_orbit_coupling_included": false, "bare_ionisation_energy_eV": 6.16, "bare_electron_affinity_eV": 1.13}, "film": {"formula": "SrO2", "space_group": "I4/mmm", "lattice_lengths_A": [3.532, 3.532, 6.64], "face": "(001)", "cells_in_the_ending": 1, "outer_planes_before_relaxing": "O, Sr at 0.7 Å, O at 1.5 Å", "on_the_relaxed_bare_face": "each element's outermost atom lies at a depth of 0.0 Å for O and 0.8 Å for Sr", "note": "The lattice lengths are the unstrained crystal's, and the bare levels the strained film's.", "hse06_gap_eV": 4.7, "r2scan_rvv10_gap_without_spin_orbit_coupling_eV": 3.46, "spin_orbit_coupling_included": true, "bare_ionisation_energy_eV": 5.97, "bare_electron_affinity_eV": 1.26}, "fit": "4 cells of SrO₂(001) on 3 of MgCN₂(01-12), with [110] along [01-1-1], in 49.3 Å² and 156 atoms; the film is strained by +1.4% and −2.6% in the plane and +0.7% along its normal", "values": {"valence_offset_eV": 0.04, "conduction_offset_eV": -0.29, "work_of_separation_J_per_m2": 0.4, "shortest_distance_across_A": 2.56, "interface_dipole_eV": -0.15, "alignment": "between types I and II, as the two valence edges are nearly level"}, "standard_errors": {}, "definitions": {"valence_offset_eV": "The film's valence edge less the substrate's.", "conduction_offset_eV": "The film's conduction edge less the substrate's.", "work_of_separation_J_per_m2": "The energy to part the interface into two relaxed slabs, with the film still strained.", "shortest_distance_across_A": "The shortest distance between an atom of the substrate and one of the film.", "interface_dipole_eV": "How far joining raises the film's levels against the substrate's, from where a common vacuum level puts them."}, "search": ["the learned potential PET-MAD, with D3's dispersion, relaxed 32 placings, and has a work of separation of 0.39 J/m² for this one", "MgCN₂ ends, before relaxing and in one cell of its face, in N, MgC at 0.5 Å, N at 0.9 Å, N at 2.6 Å", "SrO₂ ends, before relaxing and in one cell of its face, in O, Sr at 0.7 Å, O at 1.5 Å"], "other_endings": [], "bonding": "shortest distance across 2.56 Å (O–N, the film's atom first); contacts within 1.17 times their covalent radii and 0.7 Å of both atoms' shortest: Sr–N 4.1 per nm² at 2.99–3.00 Å", "structure": {"cell_A": [[0.0, 5.064, 0.0], [-9.729, 0.0, 0.0], [0.0, 0.0, 50.4]], "symbols": "N Mg C N N Mg C N N Mg C N N Mg C N N Mg C N N Mg C N N Mg C N N Mg C N N Mg C N N Mg C N N Mg C N N Mg C N N Mg C N N Mg C N N Mg C N N Mg C N N Mg C N N Mg C N N Mg C N N Mg C N N Mg C N O Sr O O Sr O O Sr O O Sr O O Sr O O Sr O O Sr O O Sr O O Sr O O Sr O O Sr O O Sr O O Sr O O Sr O O Sr O O Sr O O Sr O O Sr O O Sr O O Sr O O Sr O O Sr O O Sr O O Sr O", "substrate_atoms": 84, "positions_from_the_learned_potential_A": [[-4.87, 2.48, 6.71], [-3.24, 3.78, 7.15], [-4.86, 1.31, 7.04], [-4.86, 0.13, 7.4], [-3.24, 3.56, 9.28], [-4.87, 4.95, 9.64], [-6.49, 2.41, 9.7], [-6.49, 1.26, 10.11], [-4.86, 4.58, 11.83], [-6.49, 0.91, 12.28], [-4.86, 3.44, 12.28], [-4.86, 2.3, 12.73], [-3.24, 0.56, 14.44], [-4.86, 1.95, 14.89], [-3.24, 4.48, 14.89], [-6.49, 3.34, 15.34], [-4.86, 1.59, 17.05], [-6.49, 2.99, 17.5], [-4.86, 0.46, 17.5], [-4.86, 4.38, 17.95], [-3.24, 2.64, 19.69], [-4.87, 4.03, 20.12], [-6.48, 1.51, 20.1], [-6.48, 0.37, 20.53], [-4.89, 3.76, 22.39], [-6.48, 0.16, 22.65], [-4.84, 2.59, 22.78], [-4.8, 1.43, 23.15], [-1.62, 2.48, 6.71], [-0.0, 3.78, 7.15], [-1.62, 1.31, 7.04], [-1.62, 0.13, 7.4], [-0.0, 3.56, 9.28], [-1.62, 4.95, 9.64], [-3.24, 2.41, 9.7], [-3.24, 1.26, 10.11], [-1.62, 4.58, 11.83], [-3.24, 0.91, 12.28], [-1.62, 3.44, 12.28], [-1.62, 2.3, 12.73], [-0.0, 0.56, 14.44], [-1.62, 1.95, 14.89], [-0.0, 4.48, 14.89], [-3.24, 3.34, 15.34], [-1.62, 1.59, 17.05], [-3.24, 2.99, 17.5], [-1.62, 0.46, 17.5], [-1.62, 4.38, 17.95], [-0.0, 2.64, 19.69], [-1.62, 4.03, 20.11], [-3.25, 1.49, 20.09], [-3.26, 0.34, 20.49], [-1.62, 3.79, 22.4], [-3.24, 0.09, 22.61], [-1.62, 2.58, 22.65], [-1.62, 1.4, 22.86], [-8.11, 2.48, 6.71], [-6.49, 3.78, 7.15], [-8.11, 1.31, 7.04], [-8.11, 0.13, 7.4], [-6.49, 3.56, 9.28], [-8.11, 4.95, 9.64], [-0.0, 2.41, 9.7], [-0.0, 1.26, 10.11], [-8.11, 4.58, 11.83], [0.0, 0.91, 12.28], [-8.11, 3.44, 12.28], [-8.11, 2.3, 12.73], [-6.49, 0.56, 14.44], [-8.11, 1.95, 14.89], [-6.49, 4.48, 14.89], [-9.73, 3.34, 15.34], [-8.11, 1.59, 17.05], [0.0, 2.99, 17.5], [-8.11, 0.46, 17.5], [-8.11, 4.38, 17.95], [-6.48, 2.65, 19.67], [-8.1, 4.03, 20.12], [-9.72, 1.49, 20.09], [-9.7, 0.34, 20.48], [-8.08, 3.76, 22.39], [-9.73, 0.09, 22.61], [-8.12, 2.59, 22.78], [-8.17, 1.44, 23.16], [-4.03, 1.49, 43.69], [-4.03, 4.02, 42.89], [-4.03, 1.49, 42.18], [-4.03, 4.03, 40.33], [-4.03, 1.5, 39.57], [-4.03, 4.03, 38.83], [-4.03, 1.49, 36.99], [-4.03, 4.03, 36.24], [-4.03, 1.49, 35.49], [-4.03, 4.03, 33.65], [-4.03, 1.5, 32.9], [-4.03, 4.03, 32.15], [-4.03, 1.49, 30.31], [-4.03, 4.03, 29.56], [-4.04, 1.5, 28.81], [-4.01, 4.06, 26.89], [-4.05, 1.5, 26.12], [-4.05, 4.03, 25.38], [-8.89, 1.49, 43.69], [-8.89, 4.02, 42.89], [-8.9, 1.49, 42.18], [-8.9, 4.03, 40.33], [-8.9, 1.5, 39.57], [-8.9, 4.03, 38.83], [-8.89, 1.49, 36.99], [-8.89, 4.03, 36.24], [-8.9, 1.49, 35.49], [-8.89, 4.03, 33.65], [-8.89, 1.5, 32.9], [-8.9, 4.03, 32.15], [-8.89, 1.49, 30.31], [-8.9, 4.03, 29.56], [-8.9, 1.5, 28.81], [-8.91, 4.06, 26.89], [-8.88, 1.5, 26.1], [-8.87, 4.04, 25.38], [-6.46, 4.02, 43.69], [-6.46, 1.49, 42.89], [-6.46, 4.02, 42.18], [-6.47, 1.5, 40.33], [-6.47, 4.03, 39.57], [-6.46, 1.49, 38.83], [-6.46, 4.03, 36.99], [-6.46, 1.5, 36.24], [-6.46, 4.03, 35.49], [-6.46, 1.49, 33.65], [-6.46, 4.03, 32.9], [-6.46, 1.49, 32.15], [-6.46, 4.03, 30.31], [-6.46, 1.49, 29.56], [-6.47, 4.02, 28.82], [-6.47, 1.47, 27.03], [-6.46, 4.01, 26.35], [-6.46, 1.47, 25.53], [-1.6, 4.02, 43.69], [-1.6, 1.49, 42.89], [-1.6, 4.02, 42.18], [-1.6, 1.5, 40.33], [-1.6, 4.03, 39.57], [-1.6, 1.49, 38.83], [-1.6, 4.03, 36.99], [-1.6, 1.5, 36.24], [-1.6, 4.03, 35.49], [-1.6, 1.49, 33.65], [-1.6, 4.03, 32.9], [-1.6, 1.49, 32.15], [-1.6, 4.03, 30.31], [-1.6, 1.5, 29.54], [-1.6, 4.03, 28.82], [-1.59, 1.49, 27.0], [-1.6, 4.01, 26.29], [-1.6, 1.46, 25.49]], "relaxed_positions_A": [[-4.87, 2.48, 6.71], [-3.24, 3.78, 7.15], [-4.86, 1.31, 7.04], [-4.86, 0.13, 7.4], [-3.24, 3.56, 9.28], [-4.87, 4.95, 9.64], [-6.49, 2.41, 9.7], [-6.49, 1.26, 10.11], [-4.86, 4.58, 11.83], [-6.49, 0.91, 12.28], [-4.86, 3.44, 12.28], [-4.86, 2.3, 12.73], [-3.24, 0.56, 14.44], [-4.86, 1.95, 14.89], [-3.24, 4.48, 14.89], [-6.49, 3.34, 15.34], [-4.86, 1.59, 17.05], [-6.49, 2.99, 17.5], [-4.86, 0.46, 17.5], [-4.86, 4.38, 17.95], [-3.24, 2.65, 19.69], [-4.87, 4.03, 20.13], [-6.49, 1.52, 20.1], [-6.49, 0.38, 20.52], [-4.9, 3.79, 22.37], [-6.49, 0.19, 22.65], [-4.85, 2.62, 22.76], [-4.8, 1.46, 23.12], [-1.62, 2.48, 6.71], [-0.0, 3.78, 7.15], [-1.62, 1.31, 7.04], [-1.62, 0.13, 7.4], [-0.0, 3.56, 9.28], [-1.62, 4.95, 9.64], [-3.24, 2.41, 9.7], [-3.24, 1.26, 10.11], [-1.62, 4.58, 11.83], [-3.24, 0.91, 12.28], [-1.62, 3.44, 12.28], [-1.62, 2.3, 12.73], [0.0, 0.56, 14.44], [-1.62, 1.95, 14.89], [0.0, 4.48, 14.89], [-3.24, 3.34, 15.34], [-1.62, 1.59, 17.05], [-3.24, 2.99, 17.5], [-1.62, 0.46, 17.5], [-1.62, 4.38, 17.95], [-0.0, 2.65, 19.69], [-1.62, 4.04, 20.13], [-3.25, 1.49, 20.09], [-3.26, 0.34, 20.49], [-1.62, 3.8, 22.42], [-3.25, 0.09, 22.64], [-1.62, 2.59, 22.66], [-1.62, 1.4, 22.85], [-8.11, 2.48, 6.71], [-6.49, 3.78, 7.15], [-8.11, 1.31, 7.04], [-8.11, 0.13, 7.4], [-6.49, 3.56, 9.28], [-8.11, 4.95, 9.64], [-0.0, 2.41, 9.7], [-0.0, 1.26, 10.11], [-8.11, 4.58, 11.83], [0.0, 0.91, 12.28], [-8.11, 3.44, 12.28], [-8.11, 2.3, 12.73], [-6.49, 0.56, 14.44], [-8.11, 1.95, 14.89], [-6.49, 4.48, 14.89], [-9.73, 3.34, 15.34], [-8.11, 1.59, 17.05], [0.0, 2.99, 17.5], [-8.11, 0.46, 17.5], [-8.11, 4.38, 17.95], [-6.49, 2.67, 19.67], [-8.1, 4.03, 20.13], [-9.72, 1.49, 20.09], [-9.71, 0.34, 20.49], [-8.07, 3.79, 22.36], [-9.72, 0.09, 22.64], [-8.12, 2.62, 22.76], [-8.17, 1.46, 23.13], [-4.03, 1.52, 43.57], [-4.03, 4.06, 42.77], [-4.03, 1.53, 42.06], [-4.04, 4.06, 40.2], [-4.04, 1.53, 39.45], [-4.03, 4.06, 38.71], [-4.03, 1.53, 36.87], [-4.03, 4.06, 36.12], [-4.03, 1.53, 35.37], [-4.03, 4.06, 33.53], [-4.03, 1.53, 32.78], [-4.03, 4.06, 32.02], [-4.03, 1.53, 30.18], [-4.03, 4.06, 29.45], [-4.04, 1.54, 28.69], [-4.01, 4.11, 26.76], [-4.05, 1.56, 26.03], [-4.06, 4.08, 25.25], [-8.9, 1.52, 43.57], [-8.9, 4.06, 42.77], [-8.9, 1.53, 42.06], [-8.9, 4.06, 40.2], [-8.9, 1.53, 39.45], [-8.9, 4.06, 38.71], [-8.9, 1.53, 36.87], [-8.9, 4.06, 36.12], [-8.9, 1.53, 35.37], [-8.9, 4.06, 33.53], [-8.9, 1.53, 32.78], [-8.9, 4.06, 32.02], [-8.9, 1.53, 30.18], [-8.9, 4.06, 29.44], [-8.89, 1.54, 28.69], [-8.92, 4.11, 26.76], [-8.88, 1.55, 26.03], [-8.88, 4.09, 25.26], [-6.47, 4.05, 43.57], [-6.47, 1.52, 42.77], [-6.47, 4.06, 42.06], [-6.47, 1.53, 40.2], [-6.47, 4.06, 39.45], [-6.47, 1.53, 38.71], [-6.47, 4.06, 36.87], [-6.47, 1.53, 36.12], [-6.47, 4.06, 35.37], [-6.47, 1.53, 33.53], [-6.47, 4.06, 32.78], [-6.47, 1.53, 32.02], [-6.47, 4.06, 30.18], [-6.47, 1.52, 29.44], [-6.46, 4.05, 28.7], [-6.47, 1.51, 26.92], [-6.47, 4.05, 26.26], [-6.46, 1.51, 25.42], [-1.6, 4.05, 43.57], [-1.6, 1.52, 42.77], [-1.6, 4.06, 42.06], [-1.61, 1.53, 40.2], [-1.6, 4.06, 39.45], [-1.6, 1.53, 38.71], [-1.6, 4.06, 36.87], [-1.6, 1.53, 36.12], [-1.6, 4.06, 35.37], [-1.6, 1.53, 33.53], [-1.6, 4.06, 32.78], [-1.6, 1.53, 32.02], [-1.6, 4.06, 30.18], [-1.6, 1.53, 29.41], [-1.6, 4.06, 28.7], [-1.6, 1.54, 26.91], [-1.6, 4.06, 26.19], [-1.6, 1.5, 25.41]], "largest_force_eV_per_A": 0.071}, "run_times": ["structure search with the learned potential PET-MAD and D3 (156 atoms): 597 s on 16 vCPUs (AMD EPYC).", "r²SCAN+rVV10 potentials and edges of a bulk crystal in our DFT code, 2 runs (3 to 4 atoms): 4 to 7 s each on 16 vCPUs (AMD EPYC, Intel Xeon).", "HSE06 band edges of a bulk crystal in our DFT code, 2 runs (3 to 4 atoms): 6 to 8 s each on 16 vCPUs (AMD EPYC, Intel Xeon).", "r²SCAN+rVV10 relaxation of a slab in our DFT code, 3 runs (72 to 156 atoms): 59 to 976 s each on 16 vCPUs (Intel Xeon).", "r²SCAN+rVV10 single point of a slab in our DFT code, 3 runs (72 to 156 atoms): 38 to 82 s each on 16 vCPUs (Intel Xeon)."]}